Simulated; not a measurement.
{"property": "how strain changes a point defect's energies", "host": "zinc-blende GaAs", "formula": "GaAs", "defect": "an interstitial Fe", "symbol": "Fe_i", "method": "Plane-wave PAW DFT, in a supercell of 256 sites with one k-point away from Γ, Gaussian smearing of 0.01 eV and no symmetry, at 0 K and without vibrations, dispersion or spin–orbit coupling. Each charge starts from its own lowest site, structure and spin, which a search of many sites, rebonded shapes and random moves had found in r²SCAN and HSE06, without strain. HSE06 relaxed the atoms to 0.005 eV/Å without strain, and to 0.01 at each strain of the series. DD-r²SCAN and r²SCAN each moved the atoms again, without strain. Each method has its own lattice and elastic constants, and its cutoff's middle is 390 eV in HSE06, 570 eV in DD-r²SCAN and 570 eV in r²SCAN. DD-r²SCAN is a dielectric-dependent global hybrid on r²SCAN, whose 8.6% of exact exchange is the inverse of r²SCAN's optical permittivity. G₀W₀ gives only the slope of the host's gap, on r²SCAN's orbitals and lattice and among 6×6×6 k-points, and warned that its gap or screening isn't converged. Each relaxed cell was searched for lower electronic states, with an open shell's net spin held. A strained one starts from the unstrained structure and magnetic order, so another form may come lower under strain. Dipoles come from the stress less the perfect supercell's, averaged over the defect's own symmetry. Charged formation energies have Kumagai and Oba's correction, with r²SCAN's static permittivity and its slope in the strain. Their dipoles take the band edge's own slope, in place of the program's estimated offset.", "known_error": "Against measurements, and as a share of their mean size, HSE06 missed the volumes of 12 dopants in Si, Ge, GaAs and diamond by 20% on average, the pressure shifts of 16 levels in Si, Ge, GaAs and InP by 19%, and the traceless dipoles of 6 defects in Si and diamond by 26%, with every clear sign right. Most of those levels' shifts are largely the band's own. No other host was checked, and so no oxide or nitride.", "definitions": "Strain and stress are positive in tension. The conventional cell's a lies along x and its b in the plane of x and y, and tensors are listed as xx, yy, zz, yz, xz and xy. The elastic dipole is minus the formation energy's slope in the strain, with the atoms' chemical potentials fixed. The relaxation volume is that energy's slope in the pressure, where 1 Å³ is 6.24 meV/GPa. It's the crystal's change of volume at a fixed number of sites. An atom's listed neighbours are only its nearest, and may leave out bonds that are over about a tenth longer. A charged defect's values depend on where its electrons go, and have the Fermi level tied to the valence band's top unless they name the conduction band. Where a strain splits either edge, dipoles and slopes take its mean, while the series takes the highest valence state and the lowest conduction one. Under biaxial strain the crystal is a film on the named plane with a free face, and under uniaxial stress a bar along the named direction with free sides, both by linear elasticity. Slopes are for the printed orientation under each equivalent plane or direction. The series takes at each sign the one that lowers the energy most, as if the defect could turn. Each charge is oriented and turned by itself, so the difference of two charges' printed slopes needn't be a level's.", "notes": [], "host_crystal": {"space_group": "F-43m", "a_b_c_Å": {"HSE06": [5.684, 5.684, 5.684], "DD-r²SCAN": [5.658, 5.658, 5.658], "r²SCAN": [5.668, 5.668, 5.668]}, "volume_per_atom_Å3": {"HSE06": 22.95, "DD-r²SCAN": 22.64, "r²SCAN": 22.76}, "bulk_modulus_GPa": {"HSE06": 72, "DD-r²SCAN": 75, "r²SCAN": 72}, "elastic_constants_in_HSE06_GPa": {"C11": 117, "C12": 50, "C44": 60}, "band_gap_eV": {"HSE06": 1.28, "DD-r²SCAN": 1.4, "r²SCAN": 0.96}, "gap_under_pressure_meV_per_GPa": {"HSE06": 117.0, "DD-r²SCAN": 113.3, "r²SCAN": 110.7, "G₀W₀": 123.9}, "dipole_to_add_per_unit_charge_for_the_conduction_band_in_HSE06_eV": [8.4, 8.4, 8.4, 0.0, 0.0, 0.0]}, "states": [{"charge": 2, "net_spin_μB": 4, "structure_in_HSE06": {"point_group_within_0.04_Å": "3m", "in_words": "One Fe lies between the sites, with 4 As at 2.48 to 2.62 Å and 3 Ga at 2.87 Å. The largest moments, in μB, are 3.33 on Fe.", "nearest_atoms_Å": ["Fe 0.00 0.00 0.00", "As -1.37 -1.37 1.55", "As 1.55 -1.37 -1.37", "As -1.37 1.55 -1.37", "As 1.51 1.51 1.51", "Ga 0.07 0.07 -2.87", "Ga 0.07 -2.87 0.07", "Ga -2.87 0.07 0.07"]}, "Bader_charges_and_volumes_in_HSE06": "Fe +0.78 e and 13.2 Å³; the perfect host's As -0.82 e and 29.4 Å³; the perfect host's Ga +0.82 e and 16.5 Å³", "elastic_dipole_eV": {"HSE06": [7.7, 7.7, 7.7, 0.2, 0.2, 0.2], "DD-r²SCAN": [7.6, 7.6, 7.6, 0.4, 0.4, 0.4], "r²SCAN": [7.1, 7.1, 7.1, 0.5, 0.5, 0.5]}, "relaxation_volume_Å3": {"HSE06": 17.1, "DD-r²SCAN": 16.2, "r²SCAN": 15.6}, "relaxation_volume_with_the_Fermi_level_at_the_conduction_band_Å3": {"HSE06": 54.6, "DD-r²SCAN": 52.6, "r²SCAN": 51.1}, "slopes_of_the_formation_energy": {"meV_per_%_of_biaxial_strain": {"(0 0 1), (0 1 0), (1 0 0)": {"HSE06": -89, "DD-r²SCAN": -87, "r²SCAN": -81}}, "meV_per_%_of_strain_under_uniaxial_stress": {"[1 1 0], [0 1 1], [1 0 1]": {"HSE06": -46, "DD-r²SCAN": -46, "r²SCAN": -45}, "[1 -1 0], [1 0 -1], [0 1 -1]": {"HSE06": -41, "DD-r²SCAN": -39, "r²SCAN": -35}}}}, {"charge": 1, "net_spin_μB": 3, "structure_in_HSE06": {"point_group_within_0.04_Å": "3m", "in_words": "One Fe lies between the sites, with 4 Ga at 2.58 to 2.62 Å and 6 As at 2.80 to 2.89 Å. The largest moments, in μB, are 2.81 on Fe.", "nearest_atoms_Å": ["Fe 0.00 0.00 0.00", "Ga -1.51 1.44 1.51", "Ga -1.51 -1.51 -1.44", "Ga 1.44 -1.51 1.51", "Ga 1.51 1.51 -1.51", "As -0.01 2.80 0.01", "As -0.01 -0.01 -2.80", "As 2.80 -0.01 0.01", "As -0.02 -0.02 2.89", "As -0.02 -2.89 0.02", "As -2.89 -0.02 0.02"]}, "Bader_charges_and_volumes_in_HSE06": "Fe +0.52 e and 13.5 Å³", "elastic_dipole_eV": {"HSE06": [4.0, 4.0, 4.0, -0.4, -0.4, 0.4], "DD-r²SCAN": [4.2, 4.2, 4.2, -0.4, -0.4, 0.4], "r²SCAN": [4.0, 4.0, 4.0, -0.5, -0.5, 0.5]}, "relaxation_volume_Å3": {"HSE06": 8.9, "DD-r²SCAN": 8.9, "r²SCAN": 8.8}, "relaxation_volume_with_the_Fermi_level_at_the_conduction_band_Å3": {"HSE06": 27.7, "DD-r²SCAN": 27.1, "r²SCAN": 26.5}, "slopes_of_the_formation_energy": {"meV_per_%_of_biaxial_strain": {"(0 0 1), (0 1 0), (1 0 0)": {"HSE06": -46, "DD-r²SCAN": -48, "r²SCAN": -45}}, "meV_per_%_of_strain_under_uniaxial_stress": {"[1 1 0], [1 0 -1], [0 1 -1]": {"HSE06": -26, "DD-r²SCAN": -28, "r²SCAN": -27}, "[1 -1 0], [0 1 1], [1 0 1]": {"HSE06": -19, "DD-r²SCAN": -19, "r²SCAN": -18}}}}], "levels": [{"transition": "(+2/+1)", "notes": ["In r²SCAN it lies outside the gap."], "above_the_valence_band_eV": {"HSE06": 0.2, "DD-r²SCAN": 0.14, "r²SCAN": -0.01}, "growth_of_its_distance_from_the_valence_band_meV_per_GPa": {"HSE06": -51, "DD-r²SCAN": -46, "r²SCAN": -43}, "growth_of_its_distance_from_the_conduction_band_meV_per_GPa": {"HSE06": 168, "DD-r²SCAN": 159, "r²SCAN": 153}}], "agreement_of_the_methods": "Each of the defect's volumes and slopes has 3 methods. Of the 12 that aren't close to zero, they agree on every sign, and their range is a median 7% of the largest size. They agree on the order of the charges' volumes.", "series_in_HSE06": {"hydrostatic_pressure": {"volume_change_%": [-1.5, 0.0, 1.5], "pressure_GPa": [1.12, 0.0, -1.04], "band_gap_eV": [1.413, 1.285, 1.158], "charge_+2": {"change_in_formation_energy_meV": [116, 0, -111], "the_same_at_the_conduction_band_meV": [372, 0, -364], "mean_distance_from_Fe_to_its_4_nearest_As_Å": [2.508, 2.517, 2.527]}, "charge_+1": {"change_in_formation_energy_meV": [61, 0, -57], "the_same_at_the_conduction_band_meV": [189, 0, -184], "mean_distance_from_Fe_to_its_4_nearest_Ga_Å": [2.577, 2.587, 2.597]}, "(+2/+1)_above_the_valence_band_eV": [0.147, 0.202, 0.255]}, "biaxial_strain_on_(0 0 1)_unless_another_is_named": {"strain_%": [-2.0, -1.0, 0.0, 1.0, 2.0], "stress_GPa": [-2.67, -1.29, 0.0, 1.2, 2.32], "volume_change_per_unit_strain": 1.15, "band_gap_eV": [1.392, 1.342, 1.285, 1.114, 0.947], "rise_of_the_valence_top_beyond_its_mean_slope_meV": [82, 39, 0, 72, 141], "what_spin–orbit_coupling_would_add_to_that_rise_meV": [1, 1, 0, -29, -48], "charge_+2": {"change_in_formation_energy_meV": [328, 163, 0, 55, 100], "the_same_at_the_conduction_band_meV": [543, 278, 0, -287, -576], "mean_distance_from_Fe_to_its_4_nearest_As_Å": [2.502, 2.51, 2.517, 2.524, 2.531]}, "charge_+1": {"change_in_formation_energy_meV": [166, 82, 0, 23, 36], "the_same_at_the_conduction_band_meV": [273, 140, 0, -147, -301], "mean_distance_from_Fe_to_its_4_nearest_Ga_Å": [2.573, 2.58, 2.587, 2.595, 2.603]}, "(+2/+1)_above_the_valence_band_eV": [0.04, 0.121, 0.202, 0.171, 0.138]}, "uniaxial_stress_along_[1 1 0]_unless_another_is_named": {"strain_%": [-1.0, 0.0, 1.0], "stress_GPa": [-1.25, 0.0, 1.19], "volume_change_per_unit_strain": 0.56, "band_gap_eV": [1.27, 1.285, 1.2], "rise_of_the_valence_top_beyond_its_mean_slope_meV": [59, 0, 34], "what_spin–orbit_coupling_would_add_to_that_rise_meV": [-24, 0, -7], "charge_+2": {"direction": ["[1 -1 0]", null, "[1 1 0]"], "change_in_formation_energy_meV": [158, 0, 22], "the_same_at_the_conduction_band_meV": [129, 0, -147], "mean_distance_from_Fe_to_its_4_nearest_As_Å": [2.514, 2.517, 2.521]}, "charge_+1": {"direction": ["[1 -1 0]", null, "[1 1 0]"], "change_in_formation_energy_meV": [78, 0, 7], "the_same_at_the_conduction_band_meV": [63, 0, -78], "mean_distance_from_Fe_to_its_4_nearest_Ga_Å": [2.584, 2.587, 2.591]}, "(+2/+1)_above_the_valence_band_eV": [0.121, 0.202, 0.186]}}, "run_times": ["HSE06 relaxation and search for lower states of the perfect supercell, in the DFT code (256 atoms): 90 s on one H200.", "HSE06 relaxation and search for lower states, in the DFT code, 2 runs (257 atoms): 178 to 255 s each on one H100.", "HSE06 relaxations and searches for lower states under strain of the perfect supercell, in the DFT code, 4 runs (256 atoms): 169 to 311 s each on one H200.", "HSE06 relaxations and searches for lower states under strain, in the DFT code, 2 runs (257 atoms): 1,596 to 1,698 s each on one H100.", "DD-r²SCAN relaxation and search for lower states of the perfect supercell, in the DFT code (256 atoms): 180 s on one H100.", "DD-r²SCAN relaxation and search for lower states, in the DFT code, 2 runs (257 atoms): 310 to 339 s each on one H100.", "r²SCAN relaxation and search for lower states of the perfect supercell, in the DFT code (256 atoms): 332 s on 32 vCPUs (AMD EPYC).", "r²SCAN relaxation and search for lower states, in the DFT code, 2 runs (257 atoms): 1,270 to 2,067 s each on 32 vCPUs (AMD EPYC, AMD EPYC 9755)."]}